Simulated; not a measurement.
{"reaction": "RhCl(PF3)2 + H → Rh(PF3)2 + HCl", "what": "Abstraction in the gas: H takes Cl from Rh.", "about": "One reaction of two uncharged molecules in the gas. The first is a precursor for atomic layer or chemical vapour deposition, a fragment of one or the product of its earlier exchanges, and the other a co-reactant, etchant, by-product or radical that it may meet. Such reactions run where doses overlap, and are only analogues of those on a surface. The reaction was listed by rule, so the same pair may react faster in another way, and its molecules may never have been made. Each is taken as a monomer, though some, such as BH3 and many of Al's, dimerise. Formulas show which atoms are joined, and no multiple bonds.", "method": {"program": "PySCF 2.15.1, in Gaussian basis sets with density fitting. Elements beyond Kr have scalar-relativistic core potentials, and lighter ones no relativity.", "search": "The learned potential OrbMol-v2 searched each molecule's shapes, conformers and spins. It sought the path from random guesses with the bonds half made, and by drawing the free molecules together, and followed each saddle down on both sides. Isomers of one complex are taken to interconvert freely.", "structures": "The lowest few forms of each molecule and the lowest path's saddles were relaxed in ωB97X-D3(BJ), in def2-TZVP with def2-SVP on C and H. So were that path's intermediates, and the reactants' complex and the deepest one where the potential binds them by over 34 kJ/mol, in one whole spin. That functional also gave the harmonic vibrations (by finite differences), the dipoles, the Mayer bond orders and the Hirshfeld charges, whose free atoms are spherical, spin-restricted Hartree–Fock ones.", "energies": "Single points on those structures in def2-TZVPD, with no counterpoise correction. ωB97M-V is the main method, and each molecule has the spin that is lowest in it. Open shells are unrestricted, and so is a singlet saddle, pair's complex or molecule with a partly filled d shell, where ωB97X-D3(BJ) finds that lower. Those states were tested for stability only in that functional, from which the others start. The d⁰ molecules of Cr, Ru and Os were tested too, unless a doubt says otherwise, but are taken as open shells only where all four functionals prefer that by 8 kJ/mol or more, since exact exchange favours it. Other singlet molecules are restricted and untested. r²SCAN has no exact exchange, and usually puts barriers too low. Spin–orbit coupling is left out, but for the levels of free O, OH and halogen atoms, which are from separate first-order PBE0 runs in our DFT code.", "CCSD(T)": "On restricted Hartree–Fock orbitals with a frozen core, in def2-TZVPP, plus MP2's change on going to def2-QZVPP. It isn't extrapolated to a complete basis. Transition metals' outer s and p shells, and the d shells of Ga to Br and In to I, are correlated in these valence bases with no counterpoise correction, which overbinds their saddles and complexes (by up to 26 kJ/mol, or 39%, in a few tests in MP2).", "thermal_terms": "Ideal gases at 1 bar, of rigid rotors with unscaled harmonic vibrations, each in one conformer. The entropy of modes under about 100 cm⁻¹ is damped by Grimme's formula. All the methods share these terms.", "rates": "Transition-state theory from the free reactants over each saddle, with Eckart's tunnelling. That is in series with their meeting, as hard spheres 5 Å across, and with the products' parting, by detailed balance with such a meeting (or for a single product, with its falling apart at kT/h). They're forward rates, in the limit of high pressure, with any complex in a steady state. An error of 10 kJ/mol changes one eightfold at 300 °C. The shared entropies' error can be tenfold too, and isn't in the spread."}, "known_errors": ["Against measurements on small molecules, ωB97M-V missed three of our five marks. Its reaction enthalpies are off by 7 kJ/mol on average (8%) in 27 cases with no transition metal, which passed, and by 20 (24%) in 14 with one, which missed. Its 16 rates of abstraction are off threefold on average, which passed. Its 12 other rates are off twentyfold, and their changes between like cases by 106%, which missed. The worst are its only two of transition metals: Ti(NMe2)4 with NH3 is ten million times too slow, for no known reason, and Fe(CO)4 with H2, which changes spin, 20,000 times too fast. Its 20 activation energies are off by 7 kJ/mol (42%), which missed. In that order CCSD(T), which lacks that Ti case, is off by 6%, 16%, elevenfold, eightfold and 21%. Four more cases have no calculated rate. Nearly all the rates are of silanes and germanes, and none is of Mo, W, Ru, Rh or Ir, nor of an exchange between centres, a silylation, an addition to an oxo or a transfer of O.", "In 47 random cases with a rate, most of them small, a separate search from other random starts gave one over ten times higher in 1 (2%), by 300,000 times, and over ten times lower in 2.", "DFT refines only the potential's lowest saddle for a stage, unless that fails. "], "molecules": {"RhCl(PF3)2": {"spin": "singlet", "reacting_bonds": ["Rh–Cl 2.26 Å, order 0.86"], "charges_e": ["Rh +0.13"], "dipole_D": 2.99, "symmetry_number": 1}, "H": {"spin": "doublet", "dipole_D": 0.0, "symmetry_number": 1}, "Rh(PF3)2": {"spin": "doublet", "charges_e": ["Rh +0.07"], "dipole_D": 3.05, "symmetry_number": 2}, "HCl": {"spin": "singlet", "reacting_bonds": ["H–Cl 1.28 Å, order 0.99"], "dipole_D": 1.26, "symmetry_number": 1}}, "reaction_enthalpy_at_298_K_kJ_mol": {"ωB97M-V": -78.5, "PW6B95-D3(BJ)": -78.1, "PBE0-D3(BJ)": -69.5, "r²SCAN-D4": -53.3, "CCSD(T)": -63.3, "range": "25.2 kJ/mol, 37% of their mean size", "signs": "agree"}, "of_which_zero_point_kJ_mol": 11.0, "reaction_entropy_at_298_K_J_mol_K": 48.4, "ωB97M-V_reaction_free_energy_at_1_bar_kJ_mol": {"100 °C": -96.9, "200 °C": -102.0, "300 °C": -106.9, "400 °C": -111.6}, "paths": [{"whole_spin": "doublet", "tries": 336, "path": "The lowest found. A lower one may exist.", "stages": [{"saddle_between": "the reactants' complex and an intermediate with both the old and the new bonds, by descents in DFT", "imaginary_mode_cm-1": "478i", "enthalpy_over_the_free_reactants_at_298_K_kJ_mol": {"ωB97M-V": -125.7, "PW6B95-D3(BJ)": -125.9, "PBE0-D3(BJ)": -128.9, "r²SCAN-D4": -133.9, "range": "8.2 kJ/mol, 6% of their mean size", "signs": "agree"}, "of_which_zero_point_kJ_mol": 9.6, "entropy_at_298_K_J_mol_K": -80.5, "parting": ["Rh–Cl 2.39 Å, order 0.62"], "forming": ["H–Cl 1.57 Å, order 0.47"], "other_bonds_between_the_two": ["Rh–H 1.63 Å, order 0.52"], "charge_on_the_first_reactants_atoms_e": -0.05, "spin_on_them": 1.0, "structure_Å": "Rh 0.00 0.00 0.00; Cl 1.76 -0.36 1.58; F 0.34 1.54 -2.78; P -0.45 1.57 -1.44; F -0.24 3.09 -1.09; F -1.90 1.70 -2.04; F 0.35 -2.98 -1.29; P -0.49 -1.66 -1.33; F -0.42 -1.41 -2.87; F -1.92 -2.31 -1.28; H 1.63 -0.10 0.04"}], "lowest_complexes_found": [{"what": "the reactants' complex", "enthalpy_over_the_free_reactants_at_298_K_kJ_mol": {"ωB97M-V": -179.7, "PW6B95-D3(BJ)": -173.1, "PBE0-D3(BJ)": -175.7, "r²SCAN-D4": -186.6, "range": "13.5 kJ/mol, 8% of their mean size", "signs": "agree"}, "entropy_at_298_K_J_mol_K": -92.4, "parting": ["Rh–Cl 2.28 Å, order 0.91"], "forming": ["H–Cl 3.80 Å, order 0.06"], "other_bonds_between_the_two": ["Rh–H 1.56 Å, order 0.80"], "charge_on_the_first_reactants_atoms_e": 0.06, "spin_on_them": 1.01}]}], "rates": {"°C": [100, 200, 300, 400], "log10_rate_constant_cm3_per_molecule_and_s": {"ωB97M-V": [-8.7, -8.6, -8.6, -8.5], "PW6B95-D3(BJ)": [-8.7, -8.6, -8.6, -8.5], "PBE0-D3(BJ)": [-8.7, -8.6, -8.6, -8.5], "r²SCAN-D4": [-8.7, -8.6, -8.6, -8.5], "range": [0.0, 0.0, 0.0, 0.0]}, "ωB97M-V_log10_chance_per_collision": [0.0, 0.0, 0.0, 0.0], "ωB97M-V_limited_at_300_°C_by": "the reactants' meeting, so this is only a ceiling, and the need to line up can make the real rate far lower", "ωB97M-V_tunnelling_factor_at_the_highest_saddle": [1.0, 1.0, 1.0, 1.0]}, "doubts": ["Some of these results are doubtful; see the notes after them."], "notes_on_the_results": {"doubts": ["In DFT the doublet path stops at an intermediate, and the rest of the way wasn't followed, so a higher saddle may have been missed.", "Its highest saddle lies below the free reactants in electronic energy, where transition-state theory overstates the rate. No barrier was sought on the way into the complex before it."]}, "run_times": ["search over shapes, conformers and spins, with the learned potential OrbMol-v2, 3 runs (2 to 10 atoms): 10 to 20 s each on 4 vCPUs (AMD EPYC, Intel Xeon).", "ωB97X-D3(BJ) relaxations and vibrations, and single points in four functionals, in PySCF, 2 runs (9 to 10 atoms): 1,145 to 1,721 s each on 16 vCPUs (AMD EPYC).", "ωB97X-D3(BJ) relaxations and vibrations, and single points in four functionals, in PySCF, 2 runs (1 to 2 atoms): 3 to 8 s each on 4 vCPUs (AMD EPYC).", "search for a reaction's path, with the learned potential OrbMol-v2, 2 runs (11 atoms): 439 to 447 s each on 16 vCPUs (AMD EPYC).", "ωB97X-D3(BJ) saddle search and vibrations, and single points in four functionals, in PySCF (11 atoms): 4,048 s on 16 vCPUs (Intel Xeon).", "ωB97X-D3(BJ) relaxation of a complex, its vibrations, and single points in four functionals, in PySCF (11 atoms): 1,375 s on 16 vCPUs (Intel Xeon).", "CCSD(T) in a triple-zeta basis, and MP2 in that and a quadruple-zeta one, in PySCF, 2 runs (9 to 10 atoms): 4,893 to 11,362 s each on 32 vCPUs (AMD EPYC, Intel Xeon).", "CCSD(T) in a triple-zeta basis, and MP2 in that and a quadruple-zeta one, in PySCF, 2 runs (1 to 2 atoms): 2 to 4 s each on 4 vCPUs (AMD EPYC)."]}